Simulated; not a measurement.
{"formula": "Cs4CaZn3F12", "space_group": "R-3m", "property": "elastic stiffness", "method": {"name": "r²SCAN, from the stresses under strains of about 1% with the atoms relaxed, at 0 K", "program": "dft", "known_error": "In our tests of r²SCAN on semiconductors and insulators without moments, the bulk modulus was typically 6% from the measured one (167 crystals), and the shear modulus 4%, mostly too high (57)."}, "notes": ["The constants are the independent ones, in Voigt's notation, with x along a and y in the plane of a and b.", "The first three moduli are a polycrystal's, as Hill's means of Reuss's and Voigt's bounds, and they give the sound speeds and the Debye temperature. The hydrostatic bulk modulus is a single crystal's, in the limit of zero pressure. The minimum conductivity is Cahill's estimate of what vibrations alone would carry in the same solid fully disordered, at high temperature, and isn't the crystal's.", "An elastically stable crystal can still have unstable vibrations.", "The remaining notes are on the crystal's structure and ground state.", "The gap of a halide in r²SCAN is typically 25 to 35% too narrow, by our tests."], "structure": {"cell": {"a": 6.254, "c": 30.236}, "sites": [["Cs", "6c", 0, 0, 0.1312], ["Cs", "6c", 0, 0, 0.284], ["Ca", "3a", 0, 0, 0], ["Zn", "3b", 0, 0, 0.5], ["Zn", "6c", 0, 0, 0.4087], ["F", "18h", 0.1423, 0.8577, 0.4562], ["F", "18h", 0.1595, 0.8405, 0.625]], "relaxed_in": "r²SCAN", "starting_structure": "a guess, made by putting other elements into another crystal's structure, and relaxing or resizing it with learned potentials"}, "values": {"bulk_modulus_GPa": 50.9, "shear_modulus_GPa": 23.5, "young_modulus_GPa": 61.0, "poisson_ratio": 0.3, "elastically_stable": true, "elastic_constants_GPa": {"C11": 80.5, "C12": 32.7, "C13": 34.1, "C33": 97.6, "C44": 20.9, "C14": -0.3}, "density_g_per_cm3": 4.84, "hydrostatic_bulk_modulus_GPa": 50.7, "bulk_modulus_bounds_GPa": [50.7, 51.2], "shear_modulus_bounds_GPa": [23.3, 23.7], "universal_anisotropy_index": 0.09, "bulk_over_shear_modulus": 2.17, "young_moduli_along_x_y_z_GPa": [62.3, 62.3, 77.1], "linear_compressibilities_along_x_y_z_per_TPa": [7.28, 7.28, 5.16], "longitudinal_sound_speed_km_per_s": 4.12, "transverse_sound_speed_km_per_s": 2.2, "mean_sound_speed_km_per_s": 2.46, "debye_temperature_K": 284, "minimum_lattice_thermal_conductivity_W_per_m_K": 0.72}, "ground_state": {"method": "r²SCAN", "program": "dft", "energy_above_hull_meV_per_atom": 0, "magnetic_order": "none"}, "run_times": {"this_property": ["r²SCAN relaxation in a fixed cell for the elastic constants, 5 runs (20 atoms, 64 k-points): from 4 s (2 steps) to 28 s (5 steps) on 16 vCPUs, summing to 90 s."]}}